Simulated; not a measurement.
{"series": "Ordered monolayers: R = ethyl; bare W(110); 4.04 molecules per nm²", "what_changes": "the head", "about": "These values are gathered from the members' own records, and the series may have further members that aren't given here. A pair of members is compared in the methods that have both. The methods disagree on it if two put it in opposite orders, each by more than any stated margin, and it's otherwise too close to tell if one is within that margin. Signs are counted likewise. A percentage is null where the mean size is within the margin. Agreement between methods doesn't show that they're right.", "quantities": [{"quantity": "the energy of the equation, per molecule, in eV", "methods_and_checks": ["Plane-wave PAW DFT in VASP 6.6.1, at 0 K with no vibrations. rev-vdW-DF2 relaxed the structures, and r²SCAN+rVV10, optB88-vdW and BEEF-vdW are single points on those. These calculations missed our marks against measured monolayers, as their changes of work function are off by 69 to 87%, mostly too negative, and their energies are unchecked. A second, harder search of 55 random layers found a packing over 0.1 eV lower for 3 of them, by up to 0.3 eV (16%). It moved their changes of work function, which depend strongly on the packing, by about 0.14 eV (12%) on average, and by up to 1.6 eV."], "members": [{"member": "R–COOH → RCOO* + ½ H₂", "rev-vdW-DF2": -2.25, "r²SCAN+rVV10": -2.37, "optB88-vdW": -2.39, "BEEF-vdW": -1.9}, {"member": "R–PO(OH)₂ → RPO₃H* + ½ H₂", "rev-vdW-DF2": -2.83, "r²SCAN+rVV10": -3.05, "optB88-vdW": -2.95, "BEEF-vdW": -2.25}, {"member": "R–SH → RS* + ½ H₂", "rev-vdW-DF2": -2.51, "r²SCAN+rVV10": -2.7, "optB88-vdW": -2.47, "BEEF-vdW": -2.17}], "agreement": {"margin": 0.1, "all methods": {"on_each_member's_sign": {"agree": 3, "disagree": 0}, "on_each_pair's_order": {"agree": 1, "disagree": 0, "too_close_to_tell": 2}}, "r²SCAN+rVV10 against rev-vdW-DF2": {"on_each_member's_sign": {"agree": 3, "disagree": 0}, "on_each_pair's_order": {"agree": 3, "disagree": 0}, "mean_difference": -0.177, "mean_absolute_difference_as_percent_of_the_mean_size": 7.0, "mean_absolute_difference_in_changes_between_members_as_percent_of_their_mean_size": 17.2}, "optB88-vdW against rev-vdW-DF2": {"on_each_member's_sign": {"agree": 3, "disagree": 0}, "on_each_pair's_order": {"agree": 2, "disagree": 0, "too_close_to_tell": 1}, "mean_difference": -0.0733, "mean_absolute_difference_as_percent_of_the_mean_size": 4.0, "mean_absolute_difference_in_changes_between_members_as_percent_of_their_mean_size": 31.0}, "BEEF-vdW against rev-vdW-DF2": {"on_each_member's_sign": {"agree": 3, "disagree": 0}, "on_each_pair's_order": {"agree": 2, "disagree": 0, "too_close_to_tell": 1}, "mean_difference": 0.423, "mean_absolute_difference_as_percent_of_the_mean_size": 16.7, "mean_absolute_difference_in_changes_between_members_as_percent_of_their_mean_size": 41.4}}}, {"quantity": "the change of work function, in eV", "methods_and_checks": ["Plane-wave PAW DFT in VASP 6.6.1, at 0 K with no vibrations. rev-vdW-DF2 relaxed the structures, and r²SCAN+rVV10, optB88-vdW and BEEF-vdW are single points on those. These calculations missed our marks against measured monolayers, as their changes of work function are off by 69 to 87%, mostly too negative, and their energies are unchecked. A second, harder search of 55 random layers found a packing over 0.1 eV lower for 3 of them, by up to 0.3 eV (16%). It moved their changes of work function, which depend strongly on the packing, by about 0.14 eV (12%) on average, and by up to 1.6 eV."], "members": [{"member": "R–COOH → RCOO* + ½ H₂", "rev-vdW-DF2": -1.91, "r²SCAN+rVV10": -2.04, "optB88-vdW": -1.87, "BEEF-vdW": -1.81}, {"member": "R–PO(OH)₂ → RPO₃H* + ½ H₂", "rev-vdW-DF2": -2.99, "r²SCAN+rVV10": -3.12, "optB88-vdW": -2.96, "BEEF-vdW": -2.86}, {"member": "R–SH → RS* + ½ H₂", "rev-vdW-DF2": -2.08, "r²SCAN+rVV10": -2.22, "optB88-vdW": -2.04, "BEEF-vdW": -1.93}], "agreement": {"margin": 0.3, "all methods": {"on_each_member's_sign": {"agree": 3, "disagree": 0}, "on_each_pair's_order": {"agree": 2, "disagree": 0, "too_close_to_tell": 1}}, "r²SCAN+rVV10 against rev-vdW-DF2": {"on_each_member's_sign": {"agree": 3, "disagree": 0}, "on_each_pair's_order": {"agree": 2, "disagree": 0, "too_close_to_tell": 1}, "mean_difference": -0.133, "mean_absolute_difference_as_percent_of_the_mean_size": 5.7, "mean_absolute_difference_in_changes_between_members_as_percent_of_their_mean_size": 0.9}, "optB88-vdW against rev-vdW-DF2": {"on_each_member's_sign": {"agree": 3, "disagree": 0}, "on_each_pair's_order": {"agree": 2, "disagree": 0, "too_close_to_tell": 1}, "mean_difference": 0.0367, "mean_absolute_difference_as_percent_of_the_mean_size": 1.6, "mean_absolute_difference_in_changes_between_members_as_percent_of_their_mean_size": 0.9}, "BEEF-vdW against rev-vdW-DF2": {"on_each_member's_sign": {"agree": 3, "disagree": 0}, "on_each_pair's_order": {"agree": 2, "disagree": 0, "too_close_to_tell": 1}, "mean_difference": 0.127, "mean_absolute_difference_as_percent_of_the_mean_size": 5.4, "mean_absolute_difference_in_changes_between_members_as_percent_of_their_mean_size": 4.6}}}]}